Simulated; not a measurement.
{"property": "structure and energy of a dislocation's core", "host": "C", "host_structure": "diamond-cubic", "dislocation": "Frank partial of vacancy type", "burgers_vector": "1/3⟨111⟩, 2.06 Å long", "line": "⟨110⟩", "fault_plane": "{111}", "form": "5/7 ring, with every atom fourfold (rings as seen along the line)", "series": "The Frank partial of vacancy type by host and by form, and the dislocations of diamond.", "cell": "A periodic cell of 308 atoms, 5.0 Å long along the line, has two straight dislocations of opposite sign, joined by a ribbon of intrinsic stacking fault. Each lies 11 Å from the nearest other, and the cell was strained to cancel its mean stress, except along the line.", "method": "Plane-wave PAW DFT, at 0 K, with no vibrations or spin–orbit coupling. Every run has a cutoff of 330 eV (the middle of its fade, and below the program's default for many elements) and Gaussian smearing of 0.01 eV. r²SCAN relaxed the structures, at its own lattice. The values in HSE06 and a dielectric-dependent r²SCAN hybrid (17.3% exact exchange, which is 1/ε∞ in r²SCAN) are single points on those. Each supercell's energy follows the DFT code's search for lower electronic states, magnetic ones included. Forces are under 0.005 eV/Å on a 1×1×2 k-mesh that is shifted by a quarter step. The final energies and bands are on Γ-centred meshes, of 1×1×6 in r²SCAN, and 1×1×4 in HSE06 and the dielectric-dependent r²SCAN hybrid.", "search": "Classical potentials, fitted to other crystals of this sort or to this one, relaxed 7346 starts from elasticity, some after heating. DFT relaxed 3 of their low or well-known forms. The learned potential PET-MAD then relaxed 320 random leaps from the lowest, and DFT relaxed 1 of its other forms. Only neutral cells of this period were tried.", "definition": "Energies are for each Å of one dislocation, as the mean of the two. The excess is over the same atoms in the perfect crystal, and depends on this cell. The core's energy is that less the array's anisotropic elastic energy and the fault's, such that a lone dipole of width d along x has 2 E_core + 2 K ln(d/b) + γd. So it depends on the choice of b as the core's radius. The excess volume is the cell's over the crystal's for the same atoms, at the crystal's length along the line. Forms are compared by the core's energy, with r²SCAN's elastic and fault energies in every method.", "known_errors": "This kind of calculation missed its check against measurements. Only 4 of 11 HSE06 level depths were within a factor of 1.5 (median error 61%), and those of partials in CdTe, ZnSe and GaN, which charge each other in these cells, were 680–850% too deep. r²SCAN matched 9 of 11 imaged forms, no better than guessing, missing AlN's edge and GaN's mixed core. Two spacings in CdTe were 1% and 11% too wide. Energies and bond lengths are unchecked. For the lowest forms of 12 partials and Lomer dislocations, a cell with 1.8 times the atoms changed the core's energy by 0.005 eV/Å (2%) on average, and the array's HSE06 gap by 0.05 eV (5%). Split and metallic cores can change several times as much. In 19 random cases, twice as many leaps from another seed found a lower form twice, by up to 0.015 eV/Å (4%), and once missed the first search's, by 0.07 eV/Å (12%). In 58 tests of r²SCAN, PBEsol and RPBE on small cells, these settings gave forces within 0.5% of those at 600 eV with the default cores.", "excess_energy_eV_per_ang": {"r²SCAN": 3.874, "HSE06": 3.941, "dielectric-dependent r²SCAN hybrid": 4.007}, "agreement": "They span 0.133 eV/Å, or 3% of their mean size.", "in_r²SCAN": {"core_energy_eV_per_ang": 2.808, "elastic_energy_eV_per_ang": 0.921, "prefactor_K_eV_per_ang": 1.253, "fault_energy_mJ_per_m2": 295, "excess_volume_ang3_per_ang": 1.9, "crystal": {"lattice_ang": {"a": 3.56}, "stiffness_GPa": {"C11": 1115, "C12": 120, "C44": 589}}}, "forms": {"energy_over_r²SCAN's_lowest_form_eV_per_ang": {"a bonding that a classical potential proposed, split or spread over 4 Å": {"r²SCAN": 0.0, "HSE06": 0.0, "dielectric-dependent r²SCAN hybrid": 0.0}, "5/7 ring, with every atom fourfold (rings as seen along the line)": {"r²SCAN": 0.264, "HSE06": 0.265, "dielectric-dependent r²SCAN hybrid": 0.263}}, "agreement": "No method puts another form more than 0.005 eV/Å below r²SCAN's lowest.", "caution": "Some of these results are doubtful; see the notes after them.", "notes_on_the_results": {"caution": ["The forms' two cores ended from 13 to 16 Å apart along x. The elastic term makes up for that only roughly: one 60° core of Si differed by 0.06 eV/Å (18%) between 17 and 21 Å."]}}, "Kohn_Sham_levels": {"about": "In eV above the perfect crystal's valence edge, as the potential at the atoms farthest from the cores places it, and at the mesh's k-points. Each lowest_empty_level includes any fall that r²SCAN finds on a mesh with 3×3 points across the line, which catches valleys away from Γ. They include the shifts from the array's strain and its fault. Where has_gap is false, bands overlap or are partly filled. bands has up to four filled and four empty ones that reach into the gap (in a magnetic cell each is one spin's), each as its lowest and highest level, its filling, and at its end nearest mid-gap its shares within 2.3 bonds of each core (where an even spread gives 0.11).", "r²SCAN": {"crystal's_gap": 4.38, "highest_filled_level": 0.13, "lowest_empty_level": 3.75, "has_gap": true}, "HSE06": {"crystal's_gap": 5.29, "highest_filled_level": 0.14, "lowest_empty_level": 4.7, "has_gap": true, "bands": [[-0.72, 0.14, 1.0, 0.11, 0.11], [4.7, 5.36, 0.0, 0.15, 0.15], [4.77, 5.36, 0.0, 0.21, 0.21], [4.96, 5.47, 0.0, 0.27, 0.27], [5.04, 5.47, 0.0, 0.17, 0.17]]}, "dielectric-dependent r²SCAN hybrid": {"crystal's_gap": 5.59, "highest_filled_level": 0.14, "lowest_empty_level": 4.98, "has_gap": true}}, "structure_in_r²SCAN": {"about": "z is along the line, and y normal to {111}. The atoms nearest to a core are given as element, x, y and z in Å from its middle, and Löwdin charge in e (less the cell's mean). Atoms count as bonded within 1.2 times the crystal's bond.", "cell_ang": [[13.99, -13.18, -1.55], [12.49, 13.18, 1.09], [0.0, 0.0, 5.03]], "one of the two cores": {"period_ang": 2.52, "in_5.03_ang_of_line": {"rings_of_3_4_5_or_7_atoms": {"5": 4, "7": 6}, "atoms_without_their_four_usual_neighbours": {}}, "shortest_and_longest_bonds_ang": {"C–C": [1.44, 1.82]}, "least_and_greatest_bond_angle_deg": [93, 130], "least_and_greatest_Voronoi_volume_percent_over_the_crystal's": [-13.4, 16.4], "atoms": ["C -0.44 -0.01 4.29 -0.01", "C -0.44 -0.01 1.77 -0.01", "C 0.94 -0.52 4.78 -0.01", "C 0.94 -0.52 2.26 -0.01", "C -0.85 0.81 0.41 0.01", "C -0.85 0.81 2.93 0.01", "C 1.66 0.07 1.09 0.01", "C 1.66 0.07 3.61 0.01", "C -1.52 -1.14 4.09 -0.02", "C -1.52 -1.14 1.57 -0.02", "C -0.63 2.28 2.77 0.00", "C -0.63 2.28 0.25 0.00", "C -2.30 0.63 0.34 0.01", "C -2.30 0.63 2.86 0.01", "C 0.90 -2.21 2.51 -0.01", "C 0.90 -2.21 5.03 -0.01", "C -2.29 -0.82 2.82 0.02", "C -2.29 -0.82 0.30 0.02", "C 1.58 1.88 1.31 -0.02", "C 1.58 1.88 3.82 -0.02", "C 0.86 2.52 2.63 0.00", "C 0.86 2.52 0.12 0.00", "C -1.31 -2.60 1.45 0.01", "C -1.31 -2.60 3.96 0.01"]}}, "run_times": ["r²SCAN relaxations of a clean dipole's atoms and cell, in the DFT code, 3 runs (308 to 312 atoms): 190 to 236 s each on 8 vCPUs (AMD EPYC).", "r²SCAN band edges of a clean dipole, in the DFT code, 2 runs (308 atoms): 15 to 19 s each on 16 vCPUs (AMD EPYC).", "r²SCAN band edges of a clean dipole, in the DFT code (308 atoms): 12 s on one H200.", "r²SCAN single point of a clean dipole, with a search for lower electronic states, in the DFT code (308 atoms): 119 s on 8 vCPUs (AMD EPYC).", "HSE06 single point of a clean dipole, with a search for lower electronic states, in the DFT code (308 atoms): 23 s on one H200.", "dielectric-dependent r²SCAN hybrid single point of a clean dipole, with a search for lower electronic states, in the DFT code (308 atoms): 25 s on one H200.", "r²SCAN relaxations of the stacking fault alone, in the DFT code (12 atoms): 13 s on 8 vCPUs (AMD EPYC).", "a search for other forms of the cores, with the learned potential PET-MAD, 2 runs (308 to 312 atoms): 610 to 841 s each on 16 vCPUs (AMD EPYC).", "r²SCAN single point of the perfect supercell, with a search for lower electronic states, in the DFT code (336 atoms): 138 s on 8 vCPUs (AMD EPYC).", "HSE06 single point of the perfect supercell, with a search for lower electronic states, in the DFT code (336 atoms): 17 s on one H200.", "dielectric-dependent r²SCAN hybrid single point of the perfect supercell, with a search for lower electronic states, in the DFT code (336 atoms): 22 s on one H100."]}